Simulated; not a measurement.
{"formula": "Bi3TaO7", "space_group": "P-1", "property": "infrared spectrum", "method": {"name": "r²SCAN, from the harmonic vibrations at Γ and the Born charges", "program": "dft", "known_error": "In our tests of r²SCAN on 200 measured infrared and Raman lines of 41 crystals, half of the frequencies were within 1.6% and nine in ten within 7%, soft ones worst, but no intensity was compared with a measurement."}, "notes": ["By symmetry, the optical modes are 30Ag, seen in Raman spectra alone; and 33Au, seen in infrared spectra alone.", "Only a few kinds of bond are examined in naming a mode's motion, so it may also stretch others.", "The lines are at their harmonic, transverse frequencies. Stability away from Γ wasn't calculated. Intensities are areas, averaged over directions and for a mole of the formula as it's written. A relative one has the largest as 100, and is null where symmetry forbids the line. Only the main shares of the kinetic energy are given.", "The values leave out spin–orbit coupling.", "The remaining notes are on the crystal's structure and ground state.", "With spin–orbit coupling a gap in r²SCAN is usually too narrow, so it needn't be nearer the real one than the gap without."], "caution": "Some of these results are doubtful; see the notes after them.", "values": {"infrared_active_lines": 33, "strongest_line_cm-1": 135, "its_intensity_km_per_mol": 1351, "total_intensity_km_per_mol": 16363, "highest_polar_longitudinal_frequency_cm-1": 704, "lines": [{"frequency_cm-1": 34, "symmetry": "Au", "relative_intensity": 22, "raman_active": false, "kinetic_energy": "Bi 81%"}, {"frequency_cm-1": 54, "symmetry": "Au", "relative_intensity": 12, "raman_active": false, "kinetic_energy": "Bi 72%, Ta 16%"}, {"frequency_cm-1": 57, "symmetry": "Ag", "relative_intensity": null, "raman_active": true, "kinetic_energy": "Bi 97%"}, {"frequency_cm-1": 59, "symmetry": "Ag", "relative_intensity": null, "raman_active": true, "kinetic_energy": "Bi 94%"}, {"frequency_cm-1": 59, "symmetry": "Au", "relative_intensity": 4, "raman_active": false, "kinetic_energy": "Bi 73%, Ta 18%"}, {"frequency_cm-1": 64, "symmetry": "Au", "relative_intensity": 15, "raman_active": false, "kinetic_energy": "Ta 50%, Bi 43%"}, {"frequency_cm-1": 70, "symmetry": "Au", "relative_intensity": 7, "raman_active": false, "kinetic_energy": "Bi 69%, Ta 25%"}, {"frequency_cm-1": 74, "symmetry": "Ag", "relative_intensity": null, "raman_active": true, "kinetic_energy": "Bi 89%"}, {"frequency_cm-1": 90, "symmetry": "Ag", "relative_intensity": null, "raman_active": true, "kinetic_energy": "Bi 87%"}, {"frequency_cm-1": 96, "symmetry": "Ag", "relative_intensity": null, "raman_active": true, "kinetic_energy": "Bi 88%"}, {"frequency_cm-1": 97, "symmetry": "Au", "relative_intensity": 4, "raman_active": false, "kinetic_energy": "Ta 44%, O 36%, Bi 20%"}, {"frequency_cm-1": 107, "symmetry": "Au", "relative_intensity": 47, "raman_active": false, "kinetic_energy": "Bi 56%, O 36%"}, {"frequency_cm-1": 109, "symmetry": "Ag", "relative_intensity": null, "raman_active": true, "kinetic_energy": "Bi 97%"}, {"frequency_cm-1": 114, "symmetry": "Au", "relative_intensity": 17, "raman_active": false, "kinetic_energy": "Bi 57%, O 37%"}, {"frequency_cm-1": 119, "symmetry": "Au", "relative_intensity": 49, "raman_active": false, "kinetic_energy": "Bi 58%, O 26%, Ta 16%"}, {"frequency_cm-1": 124, "symmetry": "Au", "relative_intensity": 90, "raman_active": false, "kinetic_energy": "O 58%, Ta 22%, Bi 20%"}, {"frequency_cm-1": 134, "symmetry": "Ag", "relative_intensity": null, "raman_active": true, "kinetic_energy": "Bi 81%, O 19%"}, {"frequency_cm-1": 135, "symmetry": "Au", "relative_intensity": 100, "raman_active": false, "kinetic_energy": "O 51%, Bi 28%, Ta 20%"}, {"frequency_cm-1": 141, "symmetry": "Ag", "relative_intensity": null, "raman_active": true, "kinetic_energy": "Bi 77%, O 23%"}, {"frequency_cm-1": 148, "symmetry": "Ag", "relative_intensity": null, "raman_active": true, "kinetic_energy": "O 58%, Bi 42%"}, {"frequency_cm-1": 152, "symmetry": "Au", "relative_intensity": 10, "raman_active": false, "kinetic_energy": "O 67%, Bi 17%, Ta 16%"}, {"frequency_cm-1": 155, "symmetry": "Ag", "relative_intensity": null, "raman_active": true, "kinetic_energy": "Bi 64%, O 36%"}, {"frequency_cm-1": 172, "symmetry": "Ag", "relative_intensity": null, "raman_active": true, "kinetic_energy": "O 54%, Bi 46%"}, {"frequency_cm-1": 184, "symmetry": "Au", "relative_intensity": 76, "raman_active": false, "kinetic_energy": "O 60%, Ta 35%"}, {"frequency_cm-1": 189, "symmetry": "Au", "relative_intensity": 56, "raman_active": false, "kinetic_energy": "Ta 47%, O 33%, Bi 20%"}, {"frequency_cm-1": 198, "symmetry": "Au", "relative_intensity": 10, "raman_active": false, "kinetic_energy": "O 89%"}, {"frequency_cm-1": 215, "symmetry": "Ag", "relative_intensity": null, "raman_active": true, "kinetic_energy": "O 96%"}, {"frequency_cm-1": 219, "symmetry": "Au", "relative_intensity": 4, "raman_active": false, "kinetic_energy": "Ta 48%, O 42%"}, {"frequency_cm-1": 233, "symmetry": "Ag", "relative_intensity": null, "raman_active": true, "kinetic_energy": "O 95%"}, {"frequency_cm-1": 235, "symmetry": "Au", "relative_intensity": 5, "raman_active": false, "kinetic_energy": "O 69%, Ta 23%"}, {"frequency_cm-1": 245, "symmetry": "Au", "relative_intensity": 48, "raman_active": false, "kinetic_energy": "O 57%, Ta 35%"}, {"frequency_cm-1": 249, "symmetry": "Ag", "relative_intensity": null, "raman_active": true, "kinetic_energy": "O 95%"}, {"frequency_cm-1": 255, "symmetry": "Ag", "relative_intensity": null, "raman_active": true, "kinetic_energy": "O 98%"}, {"frequency_cm-1": 266, "symmetry": "Au", "relative_intensity": 79, "raman_active": false, "kinetic_energy": "O 76%, Ta 19%"}, {"frequency_cm-1": 272, "symmetry": "Au", "relative_intensity": 49, "raman_active": false, "kinetic_energy": "O 75%, Ta 17%"}, {"frequency_cm-1": 287, "symmetry": "Au", "relative_intensity": 95, "raman_active": false, "kinetic_energy": "O 53%, Ta 39%"}, {"frequency_cm-1": 291, "symmetry": "Ag", "relative_intensity": null, "raman_active": true, "kinetic_energy": "O 96%"}, {"frequency_cm-1": 300, "symmetry": "Au", "relative_intensity": 2, "raman_active": false, "kinetic_energy": "O 94%"}, {"frequency_cm-1": 307, "symmetry": "Ag", "relative_intensity": null, "raman_active": true, "kinetic_energy": "O 95%"}, {"frequency_cm-1": 316, "symmetry": "Au", "relative_intensity": 4, "raman_active": false, "kinetic_energy": "O 90%"}, {"frequency_cm-1": 340, "symmetry": "Au", "relative_intensity": 37, "raman_active": false, "kinetic_energy": "O 92%"}, {"frequency_cm-1": 343, "symmetry": "Ag", "relative_intensity": null, "raman_active": true, "kinetic_energy": "O 98%"}, {"frequency_cm-1": 351, "symmetry": "Ag", "relative_intensity": null, "raman_active": true, "kinetic_energy": "O 99%"}, {"frequency_cm-1": 365, "symmetry": "Ag", "relative_intensity": null, "raman_active": true, "kinetic_energy": "O 99%"}, {"frequency_cm-1": 376, "symmetry": "Ag", "relative_intensity": null, "raman_active": true, "kinetic_energy": "O 98%"}, {"frequency_cm-1": 378, "symmetry": "Au", "relative_intensity": 1, "raman_active": false, "kinetic_energy": "O 99%"}, {"frequency_cm-1": 388, "symmetry": "Au", "relative_intensity": 24, "raman_active": false, "kinetic_energy": "O 97%"}, {"frequency_cm-1": 403, "symmetry": "Ag", "relative_intensity": null, "raman_active": true, "kinetic_energy": "O 99%"}, {"frequency_cm-1": 423, "symmetry": "Ag", "relative_intensity": null, "raman_active": true, "kinetic_energy": "O 99%"}, {"frequency_cm-1": 447, "symmetry": "Au", "relative_intensity": 91, "raman_active": false, "kinetic_energy": "O 96%", "motion": "stretches Ta–O"}, {"frequency_cm-1": 470, "symmetry": "Au", "relative_intensity": 32, "raman_active": false, "kinetic_energy": "O 97%"}, {"frequency_cm-1": 470, "symmetry": "Ag", "relative_intensity": null, "raman_active": true, "kinetic_energy": "O 98%"}, {"frequency_cm-1": 502, "symmetry": "Au", "relative_intensity": 16, "raman_active": false, "kinetic_energy": "O 97%"}, {"frequency_cm-1": 525, "symmetry": "Au", "relative_intensity": 23, "raman_active": false, "kinetic_energy": "O 96%"}, {"frequency_cm-1": 551, "symmetry": "Au", "relative_intensity": 7, "raman_active": false, "kinetic_energy": "O 100%", "motion": "stretches Ta–O"}, {"frequency_cm-1": 552, "symmetry": "Ag", "relative_intensity": null, "raman_active": true, "kinetic_energy": "O 99%"}, {"frequency_cm-1": 566, "symmetry": "Ag", "relative_intensity": null, "raman_active": true, "kinetic_energy": "O 100%", "motion": "stretches Ta–O"}, {"frequency_cm-1": 575, "symmetry": "Au", "relative_intensity": 94, "raman_active": false, "kinetic_energy": "O 97%", "motion": "stretches Ta–O"}, {"frequency_cm-1": 591, "symmetry": "Ag", "relative_intensity": null, "raman_active": true, "kinetic_energy": "O 100%", "motion": "stretches Ta–O"}, {"frequency_cm-1": 600, "symmetry": "Au", "relative_intensity": 79, "raman_active": false, "kinetic_energy": "O 98%", "motion": "stretches Ta–O"}, {"frequency_cm-1": 641, "symmetry": "Ag", "relative_intensity": null, "raman_active": true, "kinetic_energy": "O 99%", "motion": "stretches Ta–O"}, {"frequency_cm-1": 768, "symmetry": "Ag", "relative_intensity": null, "raman_active": true, "kinetic_energy": "O 99%", "motion": "stretches Ta–O"}, {"frequency_cm-1": 835, "symmetry": "Ag", "relative_intensity": null, "raman_active": true, "kinetic_energy": "O 100%", "motion": "stretches Ta–O"}]}, "structure": {"cell": {"a": 6.668, "b": 6.979, "c": 7.626, "alpha": 73.2, "beta": 88.99, "gamma": 75.71}, "sites": [["Bi", "2i", 0.2596, 0.4903, 0.3798], ["Bi", "2i", 0.267, 0.5361, 0.8718], ["Bi", "2i", 0.4866, 0.0135, 0.7562], ["Ta", "1a", 0, 0, 0], ["Ta", "1b", 0, 0, 0.5], ["O", "2i", 0.0894, 0.9333, 0.7672], ["O", "2i", 0.1055, 0.6987, 0.1249], ["O", "2i", 0.1008, 0.6979, 0.5294], ["O", "2i", 0.2748, 0.0418, 0.4347], ["O", "2i", 0.2743, 0.0522, 0.0319], ["O", "2i", 0.4734, 0.3346, 0.1298], ["O", "2i", 0.4743, 0.3807, 0.689]], "relaxed_in": "r²SCAN", "starting_structure": "a guess, made by putting other elements into another crystal's structure, and relaxing or resizing it with learned potentials"}, "ground_state": {"method": "r²SCAN", "program": "dft", "energy_above_hull_meV_per_atom": 0, "magnetic_order": "none"}, "notes_on_the_results": {"notes": ["The second strongest line, at 287 cm⁻¹, is 95% as strong as the strongest, so a small error could make them change places.", "The Born charges, as means over directions and each element's atoms, are 4.48 for Bi, 8.02 for Ta and −3.07 for O. A line's dipole needn't follow from the mean Born charges, since their principal values run from 3.25 to 5.35 for Bi and from −5.56 to −1.50 for O.", "The remaining notes are on the crystal's structure and ground state.", "Learned potentials relaxed some other structures of this formula and put them higher, and DFT didn't calculate them, so one may still be lower.", "Without spin–orbit coupling, a wide gap in r²SCAN of an oxide of Bi is typically within about 10% of the measured edge of absorption."]}, "run_times": {"this_property": ["r²SCAN DFPT Γ-point phonons, permittivity and Born charges with their ground state (22 atoms, 36 k-points, further k-points of its own for the field's response): 92 s on 16 vCPUs (AMD EPYC).", "r²SCAN DFPT Γ-point phonons with their ground state (22 atoms, 120 k-points): 3.4 min on 16 vCPUs (AMD EPYC).", "Together these used 79 vCPU-minutes."]}}